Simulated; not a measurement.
{"formula": "Rb3LuSb2O6", "space_group": "P-3m1", "property": "effective masses", "method": {"name": "r²SCAN without spin–orbit coupling or phonons, as the bare bands' conductivity masses, averaged over each edge's carriers at 300 K", "program": "The DFT code and BoltzTraP2 26.3.1", "known_error": "In our tests against HSE06 with spin–orbit coupling, r²SCAN's mean masses were 8% off for the electrons of 12 semiconductors and 13% off for the holes of nine, which were mostly too light."}, "notes": ["A carrier's mass is the harmonic mean over directions.", "The distance to the next band is the least at one k-point, among the states within 0.1 eV of the edge.", "r²SCAN puts lutetium's filled 4f level too high, so it may form the valence top here or mix into it, where a real crystal's doesn't.", "The remaining notes are on the crystal's structure and ground state.", "The gap in r²SCAN is typically 20 to 30% too narrow, by our tests."], "structure": {"cell": {"a": 6.077, "c": 7.424}, "sites": [["Rb", "1a", 0, 0, 0], ["Rb", "2d", "1/3", "2/3", 0.3409], ["Lu", "1b", 0, 0, 0.5], ["Sb", "2d", "1/3", "2/3", 0.8], ["O", "6i", 0.1712, 0.8288, 0.6768]], "relaxed_in": "r²SCAN", "starting_structure": "a guess, made by putting other elements into another crystal's structure, and relaxing or resizing it with learned potentials"}, "values": {"electron_mass_mₑ": 0.84, "electron_masses_by_direction_mₑ": {"in the ab plane": 0.74, "along c": 1.2}, "electron_density_of_states_mass_mₑ": 1.3, "effective_density_of_conduction_states_at_300_K_per_cm3": 3.6e+19, "conduction_bottom_at": "K", "distance_to_the_next_conduction_band_eV": 0.94, "hole_mass_mₑ": 1.1, "hole_masses_by_direction_mₑ": {"in the ab plane": 1.0, "along c": 1.4}, "hole_density_of_states_mass_mₑ": 1.0, "effective_density_of_valence_states_at_300_K_per_cm3": 2.7e+19, "valence_top_at": "Γ", "distance_to_the_next_valence_band_eV": 0.76}, "ground_state": {"method": "r²SCAN", "program": "dft", "energy_above_hull_meV_per_atom": 0, "magnetic_order": "none"}, "run_times": {"this_property": ["r²SCAN single point with band energies (12 atoms, 36 k-points, bands at 38 k-points): 14 s on 4 vCPUs (Intel Xeon).", "r²SCAN single point with band energies, 4 runs (12 atoms, 36 k-points): from 16 s to 28 s (both of those: bands at 320 k-points) on 16 vCPUs (Intel Xeon), summing to 89 s.", "BoltzTraP2, band interpolation and Boltzmann transport (12 atoms, 3 bands, 446 irreducible k-points): 3 s on 4 vCPUs (AMD EPYC).", "Together these used 25 vCPU-minutes."]}}